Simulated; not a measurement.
{"title": "Ordered monolayers of R–PO(OH)₂ (R = benzyl) on bare monoclinic HfO₂(-111)", "method": "Plane-wave PAW DFT in VASP 6.6.1, at 0 K with no vibrations. rev-vdW-DF2 relaxed the structures, and r²SCAN+rVV10, optB88-vdW and BEEF-vdW are single points on those. The three vdW-DFs use VASP's recommended PAW datasets at 500 eV, and r²SCAN+rVV10 harder ones at 600 eV. The single points have real-space projectors, a dipole correction and on a metal a finer mesh of k-points than the relaxations. Smearing is Gaussian, of 0.15 eV on a metal and otherwise 0.03, and energies are extrapolated to none. At each density, rigid molecules with extended chains were packed from random starts, the learned potential PET-MAD-S with D3 relaxed and varied the best of those, and DFT relaxed the lowest few. The free molecule is the lowest of up to four conformers, with its chain extended. A second search on the potential began from the lowest arrangements of the heads and their protons that it had found with ethyl tails.", "known_errors": "This kind of calculation missed our marks against measured monolayers, each of which was compared at its measured density, or else at the one with the lowest energy per molecule. For 33 layers the change of work function was off by 0.5 to 0.6 eV (69 to 87%, by the functional), mostly too negative, which is about as poor as guessing one value. Only 8 of those were measured from a clean face, and there rev-vdW-DF2 was off by 0.4 eV (56%). The tilts of 22 were off by 23° (109%), mostly too large. The thicknesses of 13 were off by 18%, and the densities of 18 by 19%, both mostly too small. The energies are unchecked. A second, harder search of 55 random layers found a packing over 0.1 eV lower for 3 of them, by up to 0.3 eV (16%). It moved their changes of work function, which depend strongly on the packing, by about 0.14 eV (12%) on average, and by up to 1.6 eV. Finer k-points moved 16 layers' energies by at most 0.02 eV (0.3% on average). The layer is a perfect crystal with at most three molecules in its cell, on a flat face. So small a cell can space the heads unevenly, which overstates a layer's crowding. A real layer has disordered chains, domains and pinholes, and may rebuild the face, as thiolates do on Cu, Ag and Au by binding adatoms. The search started from the stated form of the head, with acidic protons free to move, so another form may be lower. No barrier to forming the layer, or to its falling apart, was calculated. The energies leave out the entropy that a gas loses on binding, and any solvent, so they don't by themselves say which density forms. ", "face": {"name": "bare monoclinic HfO₂(-111)", "made": "The slab was cut from the bulk crystal, with 3 trilayers, of which the lowest is held. Its back is bare and relaxed. It keeps the lattice constants of r²SCAN+rVV10, and was relaxed again in each layer's own cell."}, "molecule": {"formula": "C₇H₉O₃P", "smiles": "OP(=O)(O)Cc1ccccc1", "R": "benzyl"}, "equation": "R–PO(OH)₂ → RPO₃H* + H*", "notation": "* marks what is on the face, and a negative energy is downhill from the clean face and the gas. The H* is on one of the face's anions. A tilt is from the face's normal, and the thickness runs from the clean face's highest atom to each molecule's highest, both other than H, and is averaged over the cell's molecules. The change of work function is that of the vacuum level over the face, against that under the slab. It leaves out band bending.", "layers": [{"molecules_per_nm²": 4.58, "area_per_molecule_Å²": 21.8, "molecules_in_the_cell": 2, "k_points": "3×3", "energy_of_the_equation_per_molecule_eV": {"rev-vdW-DF2": -2.93, "r²SCAN+rVV10": -3.21, "optB88-vdW": -3.23, "BEEF-vdW": -2.21}, "energy_per_area_in_rev-vdW-DF2_eV_per_nm²": -13.4, "change_of_work_function_eV": {"rev-vdW-DF2": -1.19, "r²SCAN+rVV10": -1.13, "optB88-vdW": -1.19, "BEEF-vdW": -1.1}, "tilt_of_each_tail_degrees": [15, 20], "thickness_Å": 7.6, "each_molecule's_bonds_to_the_face_Å": ["O–Hf 2.18", "O–Hf 2.11, O–Hf 2.14"], "packings_relaxed_with_the_potential": 479, "DFT's_other_packings_above_it_eV_per_molecule": [0.05, 0.11], "doubts": ["Some of these results are doubtful; see the notes after them."], "notes_on_the_results": {"doubts": ["A proton has passed between the cell's heads, which hold 0 and 2 acidic H, so the equation gives only their average form."]}}, {"molecules_per_nm²": 2.29, "area_per_molecule_Å²": 43.7, "molecules_in_the_cell": 1, "k_points": "3×3", "energy_of_the_equation_per_molecule_eV": {"rev-vdW-DF2": -4.04, "r²SCAN+rVV10": -4.52, "optB88-vdW": -4.32, "BEEF-vdW": -3.27}, "energy_per_area_in_rev-vdW-DF2_eV_per_nm²": -9.3, "change_of_work_function_eV": {"rev-vdW-DF2": -0.92, "r²SCAN+rVV10": -0.86, "optB88-vdW": -0.92, "BEEF-vdW": -0.82}, "tilt_of_each_tail_degrees": [88], "thickness_Å": 3.7, "each_molecule's_bonds_to_the_face_Å": ["O–Hf 2.12, O–Hf 2.13, O–Hf 2.25"], "packings_relaxed_with_the_potential": 240, "DFT's_other_packings_above_it_eV_per_molecule": [0.03, 0.1], "notes_on_the_results": {"doubts": ["Protons moved as it relaxed. In each cell the molecules have given 2 to the face, where by the equation they give 1. The values are of the relaxed structure."]}}], "between_the_densities": {"molecules_per_nm²_with_the_lowest_energy_per_molecule": {"rev-vdW-DF2": 2.29, "r²SCAN+rVV10": 2.29, "optB88-vdW": 2.29, "BEEF-vdW": 2.29}, "one_density_is_within_0.05_eV_of_the_lowest_in_every_method": true, "energy_of_each_added_molecule_eV": {"from 2.29 to 4.58 per nm²": {"rev-vdW-DF2": -1.8, "r²SCAN+rVV10": -1.9, "optB88-vdW": -2.1, "BEEF-vdW": -1.2}}, "note": "An added molecule's energy is a small difference between two layers, which magnifies their errors several times."}, "structure_of_one_layer": {"molecules_per_nm²": 4.58, "cell_Å": [[6.265, 3.678, 0.0], [-5.605, 3.678, 0.0], [0.0, 0.0, 36.0]], "atoms_Å": ["O -3.95 3.17 1.00 held", "O 4.99 4.09 1.45 held", "O -1.22 4.18 1.55 held", "Hf -2.43 2.31 1.90 held", "O 2.56 4.31 1.95 held", "Hf 3.79 2.56 2.16 held", "Hf 0.65 3.77 2.45 held", "O 1.77 1.99 2.14 held", "Hf -5.03 3.99 2.42 held", "O 0.22 5.78 2.94 held", "O -0.57 2.21 3.15 held", "O -3.36 3.06 3.49 held", "O 3.73 2.90 4.13", "O 1.03 3.85 4.50", "O 0.23 0.26 4.74", "Hf -0.12 5.71 5.06", "O -1.39 4.10 5.23", "Hf -0.29 2.25 5.28", "Hf -3.33 3.49 5.49", "O -2.22 1.67 5.54", "Hf 2.79 3.78 5.76", "O 1.77 1.82 6.01", "O 1.64 5.60 6.29", "O 4.48 2.88 6.63", "O -0.27 2.62 7.32", "O -3.00 3.61 7.67", "O 2.40 3.64 7.87", "Hf 1.42 1.71 8.11", "O -5.41 3.78 8.42", "Hf 1.96 5.64 8.46", "Hf 4.49 3.27 8.67", "O -0.02 5.04 8.63", "Hf -1.25 3.43 8.97", "O -2.29 1.57 9.07", "O -2.48 5.34 9.44", "O 0.48 2.52 9.79", "O -0.38 2.52 13.10", "P -1.74 2.97 12.48", "O -1.63 3.63 11.11", "O -2.61 1.66 12.36", "C -2.54 4.13 13.62", "C -2.13 4.36 15.07", "C -2.84 5.37 15.74", "C -2.62 5.62 17.09", "C -1.68 4.86 17.80", "C -0.97 3.87 17.14", "C -1.19 3.61 15.78", "H 0.06 1.68 12.59", "H -3.59 3.81 13.62", "H -2.57 5.10 13.09", "H -3.59 5.95 15.20", "H -3.19 6.41 17.59", "H -1.50 5.06 18.86", "H -0.22 3.28 17.68", "H -0.62 2.82 15.28", "O -1.28 -0.57 10.71", "P 0.07 -0.67 11.45", "O 1.12 -1.46 10.59", "O 0.66 0.71 11.79", "C -0.28 -1.67 12.94", "C 0.21 -1.32 14.32", "C 1.20 -2.09 14.94", "C 1.57 -1.85 16.27", "C 0.93 -0.84 16.99", "C -0.06 -0.07 16.38", "C -0.41 -0.30 15.05", "H 0.48 1.90 10.58", "H 0.00 -2.70 12.67", "H -1.38 -1.64 12.96", "H 1.69 -2.89 14.38", "H 2.35 -2.45 16.73", "H 1.21 -0.65 18.03", "H -0.57 0.72 16.95", "H -1.21 0.29 14.59", "H -2.50 5.36 10.42", "H -3.28 1.73 11.59"]}, "run_times": ["rev-vdW-DF2 relaxation of a molecule in VASP, with the learned potential PET-MAD-S choosing the steps, 4 runs (20 atoms): 367 to 584 s each on 32 vCPUs (AMD EPYC).", "single points of a molecule in VASP, in rev-vdW-DF2, optB88-vdW, BEEF-vdW (20 atoms): 721 s on 32 vCPUs (AMD EPYC).", "single points of a molecule in VASP, in r²SCAN+rVV10 (20 atoms): 303 s on 32 vCPUs (AMD EPYC).", "search over packings with the learned potential PET-MAD-S and D3, 10 runs (62 to 76 atoms): 573 to 1,106 s each on 32 vCPUs (AMD EPYC, Intel Xeon).", "rev-vdW-DF2 relaxation in VASP, with the learned potential PET-MAD-S choosing the steps, 6 runs (56 to 76 atoms): 399 to 589 s each on 32 vCPUs (AMD EPYC, Intel Xeon).", "rev-vdW-DF2 relaxation in VASP, with the learned potential PET-MAD-S choosing the steps, 3 runs (36 atoms): 508 to 818 s each on 16 vCPUs (AMD EPYC, Intel Xeon).", "single points in VASP, in rev-vdW-DF2, optB88-vdW, BEEF-vdW, 2 runs (56 to 76 atoms): 325 to 412 s each on 32 vCPUs (AMD EPYC).", "single points in VASP, in r²SCAN+rVV10, 3 runs (36 to 76 atoms): 695 to 1,269 s each on 32 vCPUs (AMD EPYC, Intel Xeon).", "single points in VASP, in rev-vdW-DF2, with spin, 2 runs (56 to 76 atoms): 334 to 389 s each on 32 vCPUs (AMD EPYC, Intel Xeon).", "single points in VASP, in rev-vdW-DF2, optB88-vdW, BEEF-vdW (36 atoms): 701 s on 16 vCPUs (AMD EPYC).", "search over packings with the learned potential PET-MAD-S and D3, 10 runs (49 to 56 atoms): 281 to 405 s each on 16 vCPUs (AMD EPYC, Intel Xeon)."]}